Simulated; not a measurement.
{"material": "amorphous Si₉₅Sc₅ oxynitride with 8% N", "family": "silicate, aluminate and oxynitride glasses", "design": {"Al": 0, "Mg": 0, "Sr": 0, "La": 0, "Y": 0, "Sc": 5, "Ta": 0, "Ti": 0, "nitrogen": 8}, "nominal_atomic_percent": {"Si": 32.77, "Sc": 1.73, "O": 60.27, "N": 5.24}, "method": "One small cell of this glass, which a learned potential quenched from the melt. r²SCAN in the DFT code relaxed the atoms without spin, in a cell whose volume the potential had set, and HSE06 was run on the result. A gap lies between a cell's highest filled and lowest empty levels at Γ, so tail and defect states count. The formation energy is from the elements' crystals and O₂ and N₂ molecules, with no correction. The quench is many orders of magnitude faster than any real melt's, and the glass has no hydrogen or pores, so a deposited film may be denser or lighter. This composition may crystallise, unmix or lose nitrogen when it is really melted.", "check_against_measurements": "None of these values has been checked against measurements.", "atoms_in_the_cell": {"N": 5, "O": 48, "Sc": 1, "Si": 27}, "shows_crystalline_order": false, "formation_energy_ev_per_atom": -2.678, "r2scan_gap_ev": 2.12, "hse06_gap_ev": 3.052, "relaxation": {"converged": true, "steps": 6, "energy_change_ev": -0.153, "largest_force_left_ev_per_angstrom": 0.066}, "structure_from_the_learned_potential": {"cubic_cell_side_angstrom": 10.551, "positions_angstrom": {"N": [[9.983, 7.767, 8.544], [8.8, 0.103, 4.558], [5.885, 4.654, 2.042], [4.571, 8.091, 2.571], [4.033, 3.702, 3.25]], "O": [[3.583, 9.608, 0.569], [10.396, 9.701, 1.853], [2.593, 6.391, 3.876], [4.906, 0.609, 9.495], [7.856, 2.446, 9.254], [1.131, 8.842, 10.217], [2.974, 10.537, 6.658], [6.302, 4.277, 4.989], [7.041, 4.211, 7.495], [2.629, 2.033, 9.479], [1.81, 2.531, 2.321], [0.638, 3.297, 0.171], [7.314, 9.038, 3.005], [6.201, 9.484, 0.8], [6.768, 7.028, 1.191], [9.737, 9.713, 6.835], [2.851, 1.576, 4.541], [10.202, 7.145, 1.265], [0.663, 1.133, 5.862], [8.644, 10.395, 9.062], [3.293, 4.744, 0.688], [5.074, 6.223, 4.262], [1.619, 6.397, 9.561], [3.853, 7.099, 0.04], [2.459, 5.35, 6.362], [1.132, 3.843, 8.24], [8.519, 5.117, 0.961], [4.813, 8.692, 7.457], [8.458, 5.526, 5.797], [9.743, 2.182, 2.144], [6.521, 4.774, 10.025], [6.565, 8.99, 5.49], [8.832, 1.559, 6.962], [7.454, 8.518, 7.887], [0.245, 4.695, 2.216], [10.499, 1.612, 8.968], [3.532, 8.319, 5.283], [3.487, 4.893, 8.651], [1.98, 8.063, 1.912], [2.187, 8.278, 7.772], [2.848, 2.687, 6.839], [8.914, 7.981, 4.919], [0.302, 6.198, 5.059], [6.187, 6.55, 6.64], [8.877, 6.051, 3.285], [5.221, 2.922, 8.773], [1.583, 3.942, 4.467], [4.537, 2.489, 0.733]], "Sc": [[9.127, 0.394, 2.529]], "Si": [[6.703, 3.582, 8.919], [9.675, 0.533, 5.984], [3.92, 7.336, 4.04], [5.375, 4.71, 3.721], [3.32, 8.94, 6.804], [7.905, 9.193, 4.579], [2.288, 1.332, 6.046], [3.047, 5.779, 9.973], [6.26, 8.164, 6.886], [4.972, 10.029, 10.547], [9.298, 6.435, 4.786], [1.098, 2.656, 9.348], [3.437, 8.117, 1.266], [8.927, 1.381, 8.591], [6.222, 8.306, 2.011], [4.23, 2.109, 9.727], [4.386, 3.89, 1.564], [9.013, 9.022, 8.146], [1.729, 5.492, 4.912], [2.53, 4.186, 7.486], [0.409, 3.142, 1.744], [1.027, 7.825, 8.911], [2.588, 2.923, 3.683], [6.957, 5.165, 6.226], [9.653, 5.782, 1.894], [6.933, 5.409, 0.924], [0.581, 8.471, 1.149]]}}, "structure_relaxed_by_dft": {"cubic_cell_side_angstrom": 10.551, "positions_angstrom": {"N": [[9.977, 7.758, 8.543], [8.798, 0.118, 4.522], [5.898, 4.643, 2.043], [4.539, 8.091, 2.546], [4.041, 3.734, 3.263]], "O": [[3.539, 9.582, 0.537], [10.375, 9.675, 1.816], [2.624, 6.371, 3.907], [4.911, 0.619, 9.53], [7.879, 2.468, 9.246], [1.166, 8.788, 10.222], [2.961, 10.53, 6.646], [6.301, 4.3, 4.999], [7.032, 4.243, 7.498], [2.643, 2.084, 9.477], [1.856, 2.563, 2.313], [0.65, 3.316, 0.167], [7.277, 8.999, 3.015], [6.172, 9.448, 0.779], [6.781, 7.006, 1.204], [9.666, 9.707, 6.811], [2.839, 1.581, 4.532], [10.181, 7.122, 1.25], [0.652, 1.117, 5.87], [8.655, 10.414, 9.062], [3.312, 4.734, 0.677], [5.13, 6.27, 4.201], [1.603, 6.349, 9.544], [3.828, 7.089, 0.026], [2.437, 5.363, 6.379], [1.103, 3.857, 8.235], [8.524, 5.066, 0.991], [4.82, 8.724, 7.482], [8.471, 5.537, 5.83], [9.795, 2.19, 2.155], [6.526, 4.765, 10.035], [6.581, 9.033, 5.516], [8.831, 1.573, 6.946], [7.44, 8.52, 7.926], [0.267, 4.705, 2.221], [10.512, 1.603, 8.955], [3.57, 8.313, 5.29], [3.486, 4.868, 8.641], [1.953, 8.022, 1.934], [2.201, 8.255, 7.764], [2.814, 2.694, 6.824], [8.887, 7.984, 4.913], [0.305, 6.219, 5.07], [6.18, 6.585, 6.618], [8.875, 6.036, 3.303], [5.247, 2.915, 8.777], [1.594, 3.947, 4.475], [4.566, 2.484, 0.748]], "Sc": [[9.188, 0.419, 2.523]], "Si": [[6.726, 3.592, 8.912], [9.654, 0.527, 5.975], [3.926, 7.338, 4.039], [5.397, 4.731, 3.72], [3.324, 8.936, 6.811], [7.901, 9.207, 4.577], [2.273, 1.324, 6.034], [3.038, 5.755, 9.959], [6.269, 8.195, 6.898], [4.933, 10.031, 0.022], [9.294, 6.444, 4.805], [1.084, 2.675, 9.339], [3.392, 8.091, 1.253], [8.933, 1.386, 8.567], [6.204, 8.274, 2.016], [4.235, 2.132, 9.737], [4.395, 3.893, 1.577], [9.011, 9.011, 8.153], [1.719, 5.496, 4.925], [2.499, 4.188, 7.485], [0.454, 3.163, 1.746], [1.015, 7.792, 8.899], [2.604, 2.943, 3.695], [6.954, 5.202, 6.227], [9.648, 5.767, 1.911], [6.949, 5.388, 0.929], [0.567, 8.437, 1.132]]}}, "run_times": ["a learned potential's quench at 7 K/ps in LAMMPS, 4 melts to a run, 4 runs (400 atoms): 3,552 to 3,651 s each on 4 vCPUs (AMD EPYC).", "a learned potential's quench of 6 small cells in LAMMPS (81 atoms): 199 s on 4 vCPUs (AMD EPYC).", "r²SCAN relaxation, 6 runs (79 to 81 atoms): 34 to 63 s each on 16 vCPUs (Intel Xeon).", "r²SCAN single point, 6 runs (79 to 81 atoms): 8 to 12 s each on 16 vCPUs (Intel Xeon).", "HSE06 single point, 6 runs (79 to 81 atoms): 26 to 40 s each on 16 vCPUs (Intel Xeon)."]}